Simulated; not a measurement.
{"title": "Mg dissolved in ordered TiAlN₂", "series": ["Guests in ordered TiAlN₂, between the sites", "Guests in ordered TiAlN₂, on the Al site", "Guests in ordered TiAlN₂, on the Ti site", "Mg in conducting nitrides, between the sites", "Mg in conducting nitrides, on a metal's site"], "method": "Plane-wave PAW DFT in our DFT code, in a neutral periodic cell of the ideal crystal, of fixed size, at 0 K, with no zero-point energy or spin–orbit coupling. The learned potential PET-OMat-S 1.0 proposed starting structures, and gives none of the values. r²SCAN relaxed them with quicker settings: a 2×2×2 k-mesh, a smearing of 0.2 eV, coarser grids, larger cores for a host's late metals, and plane waves that fade out around 390 eV. r²SCAN's energies are single points at those structures, on a 6×6×6 mesh (interpolated from a coarser one) with that cutoff at 510 eV and a search for lower electronic and magnetic states, and are extrapolated from a smearing of 0.1 eV to none. PBEsol, RPBE and optB86b-vdW gave single points on the coarse mesh, with spin only where r²SCAN has moments and with those structures stretched to each one's own lattice, and take r²SCAN's correction for the mesh.", "definitions": "A solution energy is that of putting one guest atom in the crystal, and is positive where that costs energy. The guest comes from hexagonal close-packed Mg. A removed host atom joins its own pure element (hexagonal close-packed Ti; face-centred cubic Al; N₂ gas), so energies for different sites aren't for one equilibrium. A relaxation volume is by how much the defect would swell the crystal at a fixed shape (which the bulk modulus also assumes), from the cell's pressure. The strain energy is roughly what that swelling would take off the solution energy, and hasn't been taken off.", "known_errors": "These solution energies haven't been checked against measurements. In tests, a final mesh 1.6 times as dense moved 9 solution energies by 0.03 eV on average (0.9% of their size, and 0.06 eV at most). Cells of twice the size moved 15 solution energies by 0.05 eV on average (1.4% of their size, and 0.19 eV at most). VASP in our DFT code's place moved 9 solution energies by 0.01 eV on average (0.3% of their size, and 0.03 eV at most).", "doubts": ["Some of these results are doubtful; see the notes after them."], "host": {"name": "ordered TiAlN₂", "structure": "rock salt with its two metals in the γ-LiFeO₂ order, as a model of the random alloy", "space_group": "I4_1/amd (141)", "r²SCAN lattice constants, Å": [4.155, 4.155, 8.316], "r²SCAN bulk modulus, GPa": 278, "supercell": "128 sites, at least 11.75 Å from their images", "formation energy, eV per atom": {"r²SCAN": -1.56, "PBEsol": -1.51, "RPBE": -1.14, "optB86b-vdW": -1.54}, "r²SCAN mean Bader charges, e": {"Ti": 1.85, "Al": 2.54, "N": -2.19}}, "sites": {"on the Ti site": {"solution energy, eV": {"against pure Ti": {"r²SCAN": 0.85, "PBEsol": 1.24, "RPBE": 0.93, "optB86b-vdW": 1.03}}, "agreement": "r²SCAN, PBEsol, RPBE and optB86b-vdW put it from 0.85 to 1.24 eV, a spread of 46% of r²SCAN's value.", "in r²SCAN": {"guest's nearest atoms' distances, Å": {"N": [2.1, 2.1, 2.11, 2.11, 2.19, 2.19]}, "guest's Bader charge, e": 1.72, "guest's Bader volume, Å³": 4.2, "guest's moment, μB": 0.0, "relaxation volume, Å³": 0.4, "those distances in the perfect crystal, Å": {"N": [2.08, 2.08, 2.08, 2.08, 2.18, 2.18]}, "guest's distance from the site, Å": 0.0, "largest move of a host atom, Å": 0.05, "strain energy of the fixed cell, eV": 0.0, "atoms around the guest (x y z from it, Å)": "N 0.00 -2.10 -0.08; N 0.00 2.10 -0.08; N 2.11 0.00 0.07; N -2.11 0.00 0.07; N 0.00 0.00 2.19; N 0.00 0.00 -2.19; Al -2.04 -2.04 0.00; Al 2.04 2.04 0.00; Al 2.04 -2.04 0.00; Al -2.04 2.04 0.00; Al -2.05 0.00 2.06; Al 2.05 0.00 2.06; Al 0.00 -2.05 -2.06; Al 0.00 2.05 -2.06; Ti 0.00 -2.10 2.12; Ti 0.00 2.10 2.12; Ti 2.10 0.00 -2.13; Ti -2.10 0.00 -2.13"}}, "on the Al site": {"solution energy, eV": {"against pure Al": {"r²SCAN": -0.29, "PBEsol": -0.03, "RPBE": -0.18, "optB86b-vdW": -0.14}}, "agreement": "r²SCAN, PBEsol, RPBE and optB86b-vdW put it from -0.29 to -0.03 eV, a spread of 90% of r²SCAN's value.", "in r²SCAN": {"guest's nearest atoms' distances, Å": {"N": [2.07, 2.07, 2.16, 2.16, 2.16, 2.16]}, "guest's Bader charge, e": 1.72, "guest's Bader volume, Å³": 4.2, "guest's moment, μB": 0.0, "relaxation volume, Å³": 2.2, "those distances in the perfect crystal, Å": {"N": [1.98, 1.98, 2.08, 2.08, 2.08, 2.08]}, "guest's distance from the site, Å": 0.0, "largest move of a host atom, Å": 0.09, "strain energy of the fixed cell, eV": 0.0, "atoms around the guest (x y z from it, Å)": "N 0.00 0.00 -2.07; N 0.00 0.00 2.07; N -2.15 0.00 -0.09; N 2.15 0.00 -0.09; N 0.00 2.15 0.10; N 0.00 -2.15 0.10; Al -2.06 0.00 -2.07; Al 2.06 0.00 -2.07; Ti 2.07 0.00 2.07; Ti -2.07 0.00 2.07; Al 0.00 2.07 2.07; Ti -2.07 2.07 0.01; Ti -2.07 -2.07 0.00; Ti 2.07 -2.07 0.01; Ti 2.07 2.07 0.01; Al 0.00 -2.07 2.08; Ti 0.00 2.07 -2.08; Ti 0.00 -2.07 -2.08"}}, "added, as an interstitial": {"solution energy, eV": {"r²SCAN": 8.56, "PBEsol": 8.46, "RPBE": 7.93, "optB86b-vdW": 8.18}, "agreement": "r²SCAN, PBEsol, RPBE and optB86b-vdW put it from 7.93 to 8.56 eV, a spread of 7% of r²SCAN's value.", "in r²SCAN": {"form": "The guest is on a site of Al, 0.02 Å from its centre. An atom of Al (3.5 Å from the guest) lies off the sites, 1.78 Å from an atom of N.", "guest's nearest atoms' distances, Å": {"N": [2.08, 2.11, 2.16, 2.16, 2.17, 2.17]}, "guest's Bader charge, e": 1.72, "guest's Bader volume, Å³": 4.3, "guest's moment, μB": 0.0, "relaxation volume, Å³": 22.9, "atoms around the guest (x y z from it, Å)": "N 0.01 0.00 2.08; N -0.06 -0.05 -2.11; N 0.00 2.15 0.12; N -2.16 -0.01 -0.08; N 2.17 0.01 -0.06; N 0.01 -2.16 0.18; Ti 2.06 -0.01 2.07; Al -0.02 2.04 2.09; Ti -0.25 -2.30 -1.78; Ti -2.07 2.07 0.01; Al -2.10 0.00 -2.05; Ti -0.03 2.12 -2.03; Ti 2.09 -2.08 0.03; Al -0.01 -2.06 2.11; Ti -2.09 -2.10 0.02; Ti -2.08 0.00 2.11; Ti 2.06 2.13 0.07; Al 2.37 0.35 -1.88; Al 1.05 -1.05 -3.12", "strain energy of the fixed cell, eV": 0.4}}}, "notes_on_the_results": {"doubts": ["With the quicker settings r²SCAN also found a structure 0.94 eV under the lowest interstitial, in which the defect has come apart or disordered the host. It isn't counted."]}, "run_times": ["r²SCAN relaxation of the perfect supercell, in our DFT code (128 atoms): 61 s on 16 vCPUs (AMD EPYC).", "r²SCAN single points at the full cutoff, on the fine mesh with a search for lower electronic states, and on the coarse mesh, in our DFT code (128 atoms): 960 s on 16 vCPUs (AMD EPYC).", "single points in PBEsol, RPBE, optB86b-vdW, in our DFT code (128 atoms): 77 s on 8 vCPUs (AMD EPYC).", "relaxations of a reference crystal or molecule in each functional, in our DFT code, 10 runs (1 to 8 atoms): 6 to 107 s each on 8 vCPUs (AMD EPYC, Intel Xeon).", "a search for single sites' forms with the learned potential PET-OMat-S 1.0, which only proposes structures, 2 runs (128 atoms): 62 to 78 s each on 4 vCPUs (AMD EPYC).", "r²SCAN relaxations of one site, in our DFT code, 2 runs (128 atoms): 52 to 57 s each on 8 vCPUs (AMD EPYC).", "r²SCAN single points at the full cutoff, on the fine mesh with a search for lower electronic states, and on the coarse mesh, in our DFT code, 7 runs (128 to 129 atoms): 41 to 93 s each on one H100.", "single points in PBEsol, RPBE, optB86b-vdW, in our DFT code, 3 runs (128 to 129 atoms): 12 to 29 s each on one H100.", "a search for forms and paths with the learned potential PET-OMat-S 1.0, which only proposes structures, 2 runs (129 atoms): 1,186 to 1,228 s each on 8 vCPUs (AMD EPYC).", "a stretch of the search for the lowest path, which is many r²SCAN relaxations and elastic bands, in our DFT code (129 atoms): 300 s on one H100."]}